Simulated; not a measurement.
{"series": "Ordered monolayers: R–SH → RS* + ½ H₂; bare WC(0001), ending in W; 3.42 molecules per nm²", "what_changes": "the tail", "about": "These values are gathered from the members' own records, and the series may have further members that aren't given here. A pair of members is compared in the methods that have both. The methods disagree on it if two put it in opposite orders, each by more than any stated margin, and it's otherwise too close to tell if one is within that margin. Signs are counted likewise. A percentage is null where the mean size is within the margin. Agreement between methods doesn't show that they're right.", "quantities": [{"quantity": "the energy of the equation, per molecule, in eV", "methods_and_checks": ["Plane-wave PAW DFT in VASP 6.6.1, at 0 K with no vibrations. rev-vdW-DF2 relaxed the structures, and r²SCAN+rVV10, optB88-vdW and BEEF-vdW are single points on those. These calculations missed our marks against measured monolayers, as their changes of work function are off by 69 to 87%, mostly too negative, and their energies are unchecked. A second, harder search of 55 random layers found a packing over 0.1 eV lower for 3 of them, by up to 0.3 eV (16%). It moved their changes of work function, which depend strongly on the packing, by about 0.14 eV (12%) on average, and by up to 1.6 eV."], "members": [{"member": "R = phenyl", "note": "A ring has leant over, and binds the metal through its own carbons, so its values are unlike an upright layer's, which in BEEF-vdW is often the lower.", "rev-vdW-DF2": -3.36, "r²SCAN+rVV10": -3.47, "optB88-vdW": -3.18, "BEEF-vdW": -2.53}, {"member": "R = 1H,1H,2H,2H-perfluorodecyl", "rev-vdW-DF2": -3.18, "r²SCAN+rVV10": -3.49, "optB88-vdW": -3.56, "BEEF-vdW": -2.92}], "agreement": {"margin": 0.1, "all methods": {"on_each_member's_sign": {"agree": 2, "disagree": 0}, "on_each_pair's_order": {"agree": 0, "disagree": 1}}, "r²SCAN+rVV10 against rev-vdW-DF2": {"on_each_member's_sign": {"agree": 2, "disagree": 0}, "on_each_pair's_order": {"agree": 0, "disagree": 0, "too_close_to_tell": 1}, "mean_difference": -0.21, "mean_absolute_difference_as_percent_of_the_mean_size": 6.4, "mean_absolute_difference_in_changes_between_members_as_percent_of_their_mean_size": 111.1}, "optB88-vdW against rev-vdW-DF2": {"on_each_member's_sign": {"agree": 2, "disagree": 0}, "on_each_pair's_order": {"agree": 0, "disagree": 1}, "mean_difference": -0.1, "mean_absolute_difference_as_percent_of_the_mean_size": 8.6, "mean_absolute_difference_in_changes_between_members_as_percent_of_their_mean_size": 311.1}, "BEEF-vdW against rev-vdW-DF2": {"on_each_member's_sign": {"agree": 2, "disagree": 0}, "on_each_pair's_order": {"agree": 0, "disagree": 1}, "mean_difference": 0.545, "mean_absolute_difference_as_percent_of_the_mean_size": 16.7, "mean_absolute_difference_in_changes_between_members_as_percent_of_their_mean_size": 316.7}}}, {"quantity": "the change of work function, in eV", "methods_and_checks": ["Plane-wave PAW DFT in VASP 6.6.1, at 0 K with no vibrations. rev-vdW-DF2 relaxed the structures, and r²SCAN+rVV10, optB88-vdW and BEEF-vdW are single points on those. These calculations missed our marks against measured monolayers, as their changes of work function are off by 69 to 87%, mostly too negative, and their energies are unchecked. A second, harder search of 55 random layers found a packing over 0.1 eV lower for 3 of them, by up to 0.3 eV (16%). It moved their changes of work function, which depend strongly on the packing, by about 0.14 eV (12%) on average, and by up to 1.6 eV."], "members": [{"member": "R = phenyl", "note": "A ring has leant over, and binds the metal through its own carbons, so its values are unlike an upright layer's, which in BEEF-vdW is often the lower.", "rev-vdW-DF2": -1.86, "r²SCAN+rVV10": -2.1, "optB88-vdW": -1.8, "BEEF-vdW": -1.75}, {"member": "R = 1H,1H,2H,2H-perfluorodecyl", "rev-vdW-DF2": -0.7, "r²SCAN+rVV10": -0.95, "optB88-vdW": -0.67, "BEEF-vdW": -0.61}], "agreement": {"margin": 0.3, "all methods": {"on_each_member's_sign": {"agree": 2, "disagree": 0}, "on_each_pair's_order": {"agree": 1, "disagree": 0}}, "r²SCAN+rVV10 against rev-vdW-DF2": {"on_each_member's_sign": {"agree": 2, "disagree": 0}, "on_each_pair's_order": {"agree": 1, "disagree": 0}, "mean_difference": -0.245, "mean_absolute_difference_as_percent_of_the_mean_size": 19.1, "mean_absolute_difference_in_changes_between_members_as_percent_of_their_mean_size": 0.9}, "optB88-vdW against rev-vdW-DF2": {"on_each_member's_sign": {"agree": 2, "disagree": 0}, "on_each_pair's_order": {"agree": 1, "disagree": 0}, "mean_difference": 0.045, "mean_absolute_difference_as_percent_of_the_mean_size": 3.5, "mean_absolute_difference_in_changes_between_members_as_percent_of_their_mean_size": 2.6}, "BEEF-vdW against rev-vdW-DF2": {"on_each_member's_sign": {"agree": 2, "disagree": 0}, "on_each_pair's_order": {"agree": 1, "disagree": 0}, "mean_difference": 0.1, "mean_absolute_difference_as_percent_of_the_mean_size": 7.8, "mean_absolute_difference_in_changes_between_members_as_percent_of_their_mean_size": 1.7}}}]}